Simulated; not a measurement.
{"formula": "MgZrPt", "space_group": "Pnma", "property": "orbital make-up of the electronic states", "method": {"name": "r²SCAN, with Löwdin's projections of the states", "program": "our DFT code", "known_error": "In our tests on 61 crystals, our DFT code and VASP agreed within 0.05 eV on a centre and 1 point on a share nine times in ten, but another choice of orbitals often changes a share by 10 to 60% of itself, and typically moves a centre by 0.1 eV, or by 0.3 for an early metal's d and 0.7 for a metal's p."}, "notes": ["Our DFT code projects the states on free atoms' orbitals, made orthogonal by Löwdin's method, and our own script averages over energy, so counts and shares are approximate.", "A shell's centre is the mean energy of the middle 80% of its filled states, over all its element's atoms, and its marks are the means around their 10% and 90% points. Its count includes its share of the bonds, so a formally empty shell has one too.", "Energies are from the Fermi level, and states are counted down to −12 eV, or −17 for Zr 4d. A shell may have gaps between its marks, so its centre is a mean and needn't be a level. Weight in a distant band can pull a mark far out, and the centre too.", "Densities of states are of both spins, and are converged to about 5%, except beside narrow peaks and in dips. Those at the Fermi level are averaged over about 0.1 eV, so beside a steep edge they take in its tail.", "The rest of the states lies in shells that aren't named, such as most elements' outer s, or in no orbital, as between the atoms. Most metals' empty p shells aren't projected on, so their neighbours' counts and shares take in part of that weight.", "These states are calculated without spin–orbit coupling, which would split Pt 5d."], "caution": "The crystal's structure or ground state is in some doubt; see the notes after the results.", "values": {"filled_shells": {"Zr 4d": {"electrons_per_atom": 3.3, "centre_eV": -2.46, "lower_mark_eV": -4.8, "upper_mark_eV": -0.4}, "Pt 5d": {"electrons_per_atom": 9.0, "centre_eV": -3.93, "lower_mark_eV": -4.8, "upper_mark_eV": -2.9}}, "states_at_the_fermi_level_per_eV_per_atom": 0.54, "mean_states_per_eV_per_atom_in_ranges_from_the_fermi_level": {"−1.5 to 0 eV": 0.55, "−0.3 to 0 eV": 0.48, "0 to 0.3 eV": 0.59, "0 to 1.5 eV": 0.42}, "shares_at_the_fermi_level_percent": {"Zr 4d": 53, "Pt 5d": 10, "the rest": 37}, "states_at_the_fermi_level_per_eV_per_atom_of_its_element": {"Zr 4d": 0.86, "Pt 5d": 0.16}}, "structure": {"cell": {"a": 6.009, "b": 4.665, "c": 8.216}, "sites": [["Mg", "4c", 0.0153, 0.25, 0.215], ["Zr", "4c", 0.1875, 0.25, 0.5825], ["Pt", "4c", 0.2426, 0.25, 0.9153]], "relaxed_in": "r²SCAN", "starting_structure": "a guess, made by putting other elements into another crystal's structure, and relaxing or resizing it with learned potentials"}, "ground_state": {"method": "r²SCAN", "program": "our DFT code", "energy_above_hull_meV_per_atom": 0, "magnetic_order": "none"}, "notes_on_the_results": {"notes": ["Within 1.5 eV of the Fermi level the density of states, per eV and atom and averaged over about 0.1 eV, is highest (0.78) at −0.75 eV. It stays above half of that from −1.13 to +0.47 eV. Within 1.5 eV of the Fermi level it is lowest (0.16) at +1.40 eV.", "The remaining notes are on the crystal's structure and ground state.", "Learned potentials relaxed some other structures of this formula and put them higher, and DFT didn't calculate them, so one may still be lower."]}, "run_times": {"this_property": ["Our DFT code, r²SCAN single point with density of states (12 atoms, 240 k-points, 1,232-point k-mesh for the density of states): 21 s on 16 vCPUs (AMD EPYC)."]}}